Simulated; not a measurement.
{"material": "I4/mcm Ta₂B(101) on P6₃/m Si₃N₄(10-10)", "family": "metals on semiconductors and insulators", "design": {"substrate": "Si3N4", "film": "Ta2B", "fit": 1}, "method": "One abrupt interface between two stoichiometric slabs in vacuum, at 0 K, with the film strained to the substrate. Indices are on the axes of each space group's standard setting. Each crystal was relaxed beforehand in r²SCAN+rVV10 in VASP. The learned potential PET-MAD ranked its faces and endings, and with D3 chose the arrangement, and but for magnetic metals and some other magnets set the film's thinning and inner displacements and each slab's far face, which DFT holds as they are. r²SCAN+rVV10 in our DFT code (PAW, 480 eV, dipole correction) relaxed up to 6 Å on each side of the interface, and the same atoms of each slab alone, for up to three pairs of endings. The values are those of the pair with the highest work of separation less the cost of its two cuts, which is the potential's less what the bare slabs gain in DFT. Band edges are those of the unstrained bulk crystals in HSE06, plus any spin–orbit shift from r²SCAN in VASP, lined up by the atoms' potentials in each slab's middle, and followed to the interface along any field there.", "check_against_measurements": {"summary": "The barriers were compared with published measurements on 249 pairs, whatever face was measured and with a pair's two barriers related by its measured gap, and were 0.45 eV off for electrons and 0.53 for holes (root mean square), with the largest misses on wide gaps. Their differences between two substrates under one metal beat predicting none, though for electrons only narrowly without the gaps of over 5 eV, but those between two metals on one substrate didn't: they were 0.44 eV off against 0.38, though 70% of those measured at 0.2 eV or more had the right sign. The works were compared with those of 62 pairs, mostly from liquid drops on ceramics or glass and then raised by 28% (the median by which the solid metals' calculated surface energies exceed their liquids' measured surface tensions), and were 0.76 J/m² too high on average, most of all on nitrides, SiC and diamond, and their differences were worse than predicting none (1.04 against 0.54 J/m²). The dipole is unchecked. Where two metals' barriers were calculated to differ by 0.65 eV or more, the measured difference was typically a third of that, so a ranking of metals is the calculation's, and may not hold in real contacts. The 25 electron barriers that were calculated at 0.6 eV or less, with 1.5 eV or more for holes, were 0.5 eV too low on average. About a fifth of the library was added after this comparison: most of its magnets, ordered alloys and semimetals, every crystal of over 24 atoms, and those with Pr, Nd or a noble gas. Eleven electron barriers with those metals, seven of them Cr's, were then 0.77 eV off, or 0.43 without Cr on BN, which was 2.2 eV too low. Three more were stopped unfinished.", "properties": {"electron barrier": {"bar": "missed, with an error in a change of substrate of 0.63 eV, against a bar of 0.40 and 1.31 for predicting no change", "least_change_taken_as_resolved": "0.65 eV"}, "hole barrier": {"bar": "missed, with an error in a change of substrate of 0.80 eV, against a bar of 0.40 and 1.71 for predicting no change", "least_change_taken_as_resolved": "0.8 eV"}}, "failed": {"a barrier's change between two metals on one substrate": "an error of 0.44 eV, against a bar of 0.40 and 0.38 for predicting no change", "work of separation": "an error in a change of 1.04 J/m², against a bar of 0.45 and 0.54 for predicting no change"}}, "known_limit": "Against measurements of liquid metals on crystals with a gap, this method's works of separation did worse than predicting no change. They are those of ideal, clean faces, and can be many times the measured ones, above all on diamond, SiC and nitrides.", "warnings": ["Nothing tests how far the two crystals would react in time, or whether this interface could be grown. Other faces, endings or oxygen contents can give very different values."], "caution": "Some of these results are doubtful; see the notes after them.", "substrate": {"formula": "Si3N4", "space_group": "P6_3/m", "lattice_lengths_A": [7.597, 7.597, 2.903], "face": "(10-10)", "cells_in_the_ending": 1, "outer_planes_before_relaxing": "Si, N₃ at 0.6 Å, Si at 1.1 Å, Si at 1.5 Å", "on_the_relaxed_bare_face": "each element's outermost atom lies at a depth of 0.0 Å for N and 0.1 Å for Si", "hse06_gap_eV": 5.79, "r2scan_rvv10_gap_without_spin_orbit_coupling_eV": 4.97, "spin_orbit_coupling_included": false, "bare_ionisation_energy_eV": 7.53, "bare_electron_affinity_eV": 1.74}, "film": {"formula": "Ta2B", "space_group": "I4/mcm", "lattice_lengths_A": [5.768, 5.768, 4.861], "face": "(101)", "cells_in_the_ending": 1, "outer_planes_before_relaxing": "Ta, B at 0.3 Å, Ta at 0.6 Å, Ta at 1.9 Å", "on_the_relaxed_bare_face": "each element's outermost atom lies at a depth of 0.0 Å for Ta and 0.5 Å for B", "note": "The lattice lengths are the unstrained crystal's, and the bare levels the strained film's.", "bare_work_function_eV": 3.67}, "fit": "2 cells of Ta₂B(101) on 2 of Si₃N₄(10-10), with [010] along [0001], in 44.1 Å² and 126 atoms; the film is strained by +0.7% and +0.7% in the plane and −0.2% along its normal", "values": {"electron_barrier_eV": 3.05, "hole_barrier_eV": 2.74, "work_of_separation_J_per_m2": 3.47, "shortest_distance_across_A": 2.0, "interface_dipole_eV": -1.11}, "standard_errors": {}, "definitions": {"electron_barrier_eV": "The substrate's conduction edge less the Fermi level.", "hole_barrier_eV": "The Fermi level less the substrate's valence edge.", "work_of_separation_J_per_m2": "The energy to part the interface into two relaxed slabs, with the film still strained.", "shortest_distance_across_A": "The shortest distance between an atom of the substrate and one of the film.", "interface_dipole_eV": "How far joining raises the film's levels against the substrate's, from where a common vacuum level puts them."}, "search": ["the learned potential PET-MAD, with D3's dispersion, relaxed 32 placings, and has a work of separation of 3.71 J/m² for this one", "Si₃N₄ ends, before relaxing and in one cell of its face, in Si, N₃ at 0.6 Å, Si at 1.1 Å, Si at 1.5 Å", "Ta₂B ends, before relaxing and in one cell of its face, in Ta, B at 0.3 Å, Ta at 0.6 Å, Ta at 1.9 Å"], "other_endings": [], "bonding": "shortest distance across 2.00 Å (B–Si, the film's atom first); contacts within 1.17 times their covalent radii and 0.7 Å of both atoms' shortest: B–Si 2.3 per nm² at 2.00 Å, Ta–N 13.6 per nm² at 2.09–2.64 Å, Ta–Si 9.1 per nm² at 2.63–2.96 Å", "structure": {"cell_A": [[5.805, 0.0, 0.0], [0.0, 7.597, 0.0], [0.0, 0.0, 44.8]], "symbols": "Si N N N Si Si N N Si Si N N N Si Si N N N Si Si N N Si Si N N N Si Si N N N Si Si N N Si Si N N N Si Si N N N Si Si N N Si Si N N N Si Si N N N Si Si N N Si Si N N N Si Si N N N Si Si N N Si Si N N N Si Ta B Ta Ta B Ta Ta B Ta Ta B Ta Ta B Ta Ta B Ta Ta B Ta Ta B Ta Ta B Ta Ta B Ta Ta B Ta Ta B Ta Ta B Ta Ta B Ta", "substrate_atoms": 84, "positions_from_the_learned_potential_A": [[0.72, 7.37, 7.06], [2.18, 3.79, 6.88], [2.18, 6.57, 7.0], [0.73, 1.39, 7.18], [2.18, 2.33, 7.58], [2.18, 5.01, 7.95], [0.73, 5.27, 8.91], [2.18, 2.35, 9.34], [0.73, 2.41, 10.28], [0.72, 5.4, 10.64], [2.18, 6.23, 11.09], [0.73, 1.01, 11.3], [0.73, 3.8, 11.31], [2.18, 0.22, 11.79], [0.73, 3.58, 13.03], [2.18, 7.6, 13.51], [2.18, 2.78, 13.53], [0.73, 5.17, 13.73], [2.18, 6.0, 14.18], [2.18, 1.38, 14.55], [0.73, 1.41, 15.5], [2.18, 6.19, 15.9], [0.73, 6.22, 16.85], [0.73, 1.59, 17.22], [2.18, 2.43, 17.67], [0.73, 4.82, 17.87], [0.73, 0.0, 17.9], [2.18, 4.01, 18.37], [0.73, 7.38, 19.61], [2.17, 3.81, 20.09], [2.17, 6.59, 20.14], [0.73, 1.38, 20.3], [2.19, 2.21, 20.72], [2.16, 5.18, 21.14], [0.73, 5.21, 22.16], [2.21, 2.36, 22.44], [0.73, 2.32, 23.31], [0.74, 5.15, 23.91], [2.19, 6.04, 24.51], [0.74, 0.91, 24.37], [0.74, 3.55, 24.47], [2.23, 0.21, 25.15], [3.63, 7.37, 7.06], [5.08, 3.79, 6.88], [5.08, 6.57, 7.0], [3.63, 1.39, 7.18], [5.08, 2.33, 7.58], [5.08, 5.01, 7.95], [3.63, 5.27, 8.91], [5.08, 2.35, 9.34], [3.63, 2.41, 10.28], [3.63, 5.4, 10.64], [5.08, 6.23, 11.09], [3.63, 1.01, 11.3], [3.63, 3.8, 11.31], [5.08, 0.22, 11.79], [3.63, 3.58, 13.03], [5.08, 7.6, 13.51], [5.08, 2.78, 13.53], [3.63, 5.17, 13.73], [5.08, 6.0, 14.18], [5.08, 1.38, 14.55], [3.63, 1.41, 15.5], [5.08, 6.19, 15.9], [3.63, 6.22, 16.85], [3.63, 1.59, 17.22], [5.08, 2.43, 17.67], [3.63, 4.82, 17.87], [3.63, 0.0, 17.9], [5.08, 4.01, 18.37], [3.63, 7.38, 19.61], [5.08, 3.81, 20.1], [5.08, 6.59, 20.15], [3.63, 1.38, 20.27], [5.07, 2.21, 20.72], [5.1, 5.18, 21.15], [3.62, 5.22, 22.09], [5.06, 2.34, 22.44], [3.63, 2.4, 23.43], [3.62, 5.21, 23.77], [5.07, 6.03, 24.4], [3.64, 0.94, 24.39], [3.66, 3.7, 24.56], [5.08, 0.12, 24.95], [3.75, 0.84, 37.92], [1.9, 2.49, 37.47], [0.83, 0.12, 37.43], [5.67, 2.36, 36.19], [1.87, 3.74, 35.99], [2.9, 1.59, 35.52], [0.84, 0.19, 34.34], [1.86, 5.62, 33.89], [0.91, 3.25, 33.72], [2.81, 1.73, 32.47], [1.85, 7.06, 32.16], [5.72, 0.99, 31.85], [0.92, 3.26, 30.62], [1.87, 0.9, 30.41], [0.82, 6.34, 29.98], [5.8, 1.14, 28.76], [1.86, 2.77, 28.33], [2.71, 0.38, 28.07], [0.9, 6.3, 26.95], [1.88, 4.09, 27.1], [0.81, 2.34, 26.19], [0.85, 4.64, 37.92], [4.8, 6.29, 37.47], [3.74, 3.92, 37.43], [2.77, 6.16, 36.19], [4.78, 7.54, 35.99], [5.8, 5.39, 35.52], [3.75, 3.99, 34.34], [4.77, 1.82, 33.89], [3.81, 7.05, 33.72], [5.72, 5.53, 32.47], [4.75, 3.26, 32.16], [2.82, 4.79, 31.85], [3.81, 7.08, 30.58], [4.78, 4.67, 30.48], [3.76, 2.51, 29.97], [2.91, 4.95, 28.9], [4.74, 6.57, 28.26], [5.63, 4.15, 28.23], [3.64, 2.66, 26.63], [4.8, 0.18, 26.91], [3.69, 5.47, 26.35]], "relaxed_positions_A": [[0.72, 7.37, 7.06], [2.18, 3.79, 6.88], [2.18, 6.57, 7.0], [0.73, 1.39, 7.18], [2.18, 2.33, 7.58], [2.18, 5.01, 7.95], [0.73, 5.27, 8.91], [2.18, 2.35, 9.34], [0.73, 2.41, 10.28], [0.72, 5.4, 10.64], [2.18, 6.23, 11.09], [0.73, 1.01, 11.3], [0.73, 3.8, 11.31], [2.18, 0.22, 11.79], [0.73, 3.58, 13.03], [2.18, 7.6, 13.51], [2.18, 2.78, 13.53], [0.73, 5.17, 13.73], [2.18, 6.0, 14.18], [2.18, 1.38, 14.55], [0.73, 1.41, 15.5], [2.18, 6.19, 15.9], [0.73, 6.22, 16.85], [0.73, 1.59, 17.22], [2.18, 2.43, 17.67], [0.73, 4.82, 17.87], [0.73, 0.0, 17.9], [2.18, 4.01, 18.37], [0.73, 7.38, 19.61], [2.17, 3.82, 20.09], [2.18, 6.58, 20.13], [0.72, 1.38, 20.27], [2.18, 2.21, 20.72], [2.16, 5.18, 21.16], [0.73, 5.21, 22.16], [2.19, 2.36, 22.43], [0.72, 2.33, 23.33], [0.74, 5.17, 23.93], [2.2, 6.05, 24.47], [0.71, 0.92, 24.39], [0.72, 3.56, 24.48], [2.21, 0.21, 25.17], [3.63, 7.37, 7.06], [5.08, 3.79, 6.88], [5.08, 6.57, 7.0], [3.63, 1.39, 7.18], [5.08, 2.33, 7.58], [5.08, 5.01, 7.95], [3.63, 5.27, 8.91], [5.08, 2.35, 9.34], [3.63, 2.41, 10.28], [3.63, 5.4, 10.64], [5.08, 6.23, 11.09], [3.63, 1.01, 11.3], [3.63, 3.8, 11.31], [5.08, 0.22, 11.79], [3.63, 3.58, 13.03], [5.08, 7.6, 13.51], [5.08, 2.78, 13.53], [3.63, 5.17, 13.73], [5.08, 6.0, 14.18], [5.08, 1.38, 14.55], [3.63, 1.41, 15.5], [5.08, 6.19, 15.9], [3.63, 6.22, 16.85], [3.63, 1.59, 17.22], [5.08, 2.43, 17.67], [3.63, 4.82, 17.87], [3.63, 0.0, 17.9], [5.08, 4.01, 18.37], [3.63, 7.38, 19.61], [5.09, 3.82, 20.09], [5.08, 6.58, 20.13], [3.63, 1.39, 20.25], [5.07, 2.21, 20.72], [5.1, 5.18, 21.16], [3.63, 5.21, 22.09], [5.05, 2.33, 22.44], [3.62, 2.37, 23.44], [3.62, 5.2, 23.8], [5.07, 6.04, 24.42], [3.6, 0.86, 24.28], [3.65, 3.68, 24.56], [5.03, 0.15, 24.95], [3.66, 0.92, 37.98], [1.81, 2.58, 37.52], [0.74, 0.21, 37.49], [5.58, 2.45, 36.24], [1.78, 3.82, 36.05], [2.8, 1.68, 35.58], [0.75, 0.28, 34.4], [1.77, 5.7, 33.95], [0.81, 3.33, 33.77], [2.72, 1.81, 32.53], [1.75, 7.14, 32.22], [5.63, 1.08, 31.91], [0.82, 3.37, 30.7], [1.78, 1.06, 30.38], [0.73, 6.44, 30.04], [5.67, 1.22, 28.82], [1.77, 2.86, 28.41], [2.65, 0.47, 28.09], [0.77, 6.42, 27.06], [1.78, 4.22, 27.1], [0.78, 2.39, 26.22], [0.75, 4.72, 37.98], [4.71, 6.38, 37.52], [3.64, 4.01, 37.49], [2.68, 6.24, 36.24], [4.68, 7.62, 36.05], [5.71, 5.48, 35.58], [3.66, 4.08, 34.4], [4.68, 1.9, 33.95], [3.72, 7.13, 33.77], [5.63, 5.61, 32.53], [4.66, 3.34, 32.22], [2.73, 4.88, 31.91], [3.71, 7.18, 30.65], [4.68, 4.83, 30.48], [3.69, 2.62, 30.04], [2.79, 5.01, 28.95], [4.62, 6.65, 28.35], [5.56, 4.21, 28.28], [3.58, 2.82, 26.81], [4.71, 0.29, 26.91], [3.62, 5.56, 26.41]], "largest_force_eV_per_A": 0.051}, "notes_on_the_results": {"warnings": ["Alone, the slab of Si₃N₄ has states deep in its gap, as a face that isn't fully reconstructed does. Its bare levels, the dipole and the work may therefore be far from a real surface's, and so may the line-up where the crystals hardly bond."]}, "run_times": ["structure search with the learned potential PET-MAD and D3 (126 atoms): 445 s on 16 vCPUs (AMD EPYC).", "r²SCAN+rVV10 potentials and edges of a bulk crystal in our DFT code (14 atoms): 7 s on 16 vCPUs (AMD EPYC).", "HSE06 band edges of a bulk crystal in our DFT code (14 atoms): 12 s on 16 vCPUs (AMD EPYC).", "r²SCAN+rVV10 relaxation of a slab in our DFT code, 3 runs (42 to 126 atoms): 29 to 221 s each on 16 vCPUs (AMD EPYC).", "r²SCAN+rVV10 single point of a slab in our DFT code, 3 runs (42 to 126 atoms): 40 to 203 s each on 16 vCPUs (AMD EPYC, Intel Xeon)."]}